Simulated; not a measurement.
{"series": "B at the Σ9 (221)[1-10] symmetric tilt boundary of bcc metals", "what_changes": "the host", "about": "These values are gathered from the members' own records, and the series may have further members that aren't given here. A pair of members is compared in the methods that have both. The methods disagree on it if two put it in opposite orders, each by more than any stated margin, and it's otherwise too close to tell if one is within that margin. Signs are counted likewise. A percentage is null where the mean size is within the margin. Agreement between methods doesn't show that they're right.", "quantities": [{"quantity": "segregation energy, in eV: the guest's lowest form at the boundary less its lowest in the bulk, so negative where it's bound", "methods_and_checks": ["r²SCAN relaxations, from a learned potential's search, with the other methods as single points on those structures, scaled to their own lattices. They're at 0 K, with one guest in a small periodic cell. In our tests on 14 cases in metals, twice the area moved the lowest segregation energy by 0.04 eV on average (6% of the mean size, and at most 0.20 eV), and the change in the work of separation by 0.05 eV on average (5% of the mean size, and at most 0.39 eV). Harder searches on other potentials found a form over 0.05 eV lower, in the bulk or at the boundary, in none of 40 random cases, and on the faces in 1 of 40. This sort missed its lab check, of segregation energies in metals. Differences between guests' enthalpies in one metal were off by 0.43 eV, or 139% of their measured size. The median of three of our higher-energy boundaries stood for a polycrystal. Ours is the lowest site's energy at 0 K, while a measurement is made hot, and averages over many sites."], "members": [{"member": "Mo", "r²SCAN": -2.95, "PBEsol": -2.9, "RPBE": -2.6}, {"member": "W", "r²SCAN": -3.47, "PBEsol": -3.55, "RPBE": -3.22}], "agreement": {"margin": 0.05, "all methods": {"on_each_member's_sign": {"agree": 2, "disagree": 0}, "on_each_pair's_order": {"agree": 1, "disagree": 0}}, "PBEsol against r²SCAN": {"on_each_member's_sign": {"agree": 2, "disagree": 0}, "on_each_pair's_order": {"agree": 1, "disagree": 0}, "mean_difference": -0.015, "mean_absolute_difference_as_percent_of_the_mean_size": 2.0, "mean_absolute_difference_in_changes_between_members_as_percent_of_their_mean_size": 25.0}, "RPBE against r²SCAN": {"on_each_member's_sign": {"agree": 2, "disagree": 0}, "on_each_pair's_order": {"agree": 1, "disagree": 0}, "mean_difference": 0.3, "mean_absolute_difference_as_percent_of_the_mean_size": 9.3, "mean_absolute_difference_in_changes_between_members_as_percent_of_their_mean_size": 19.2}}}, {"quantity": "change in the ideal work of separation, in eV for each guest, when the boundary is parted into two free faces, with the guest in its lowest form on or just under either face", "methods_and_checks": ["r²SCAN relaxations, from a learned potential's search, with the other methods as single points on those structures, scaled to their own lattices. They're at 0 K, with one guest in a small periodic cell. In our tests on 14 cases in metals, twice the area moved the lowest segregation energy by 0.04 eV on average (6% of the mean size, and at most 0.20 eV), and the change in the work of separation by 0.05 eV on average (5% of the mean size, and at most 0.39 eV). Harder searches on other potentials found a form over 0.05 eV lower, in the bulk or at the boundary, in none of 40 random cases, and on the faces in 1 of 40. This sort passed its lab check, of the sign of a guest's effect on cohesion in metals. Most of those measurements are loose, and the size of the change is unchecked."], "members": [{"member": "Mo", "r²SCAN": 0.67, "PBEsol": 0.66, "RPBE": 0.57}, {"member": "W", "r²SCAN": 0.61, "PBEsol": 0.82, "RPBE": 0.68}], "agreement": {"margin": 0.05, "all methods": {"on_each_member's_sign": {"agree": 2, "disagree": 0}, "on_each_pair's_order": {"agree": 0, "disagree": 1}}, "PBEsol against r²SCAN": {"on_each_member's_sign": {"agree": 2, "disagree": 0}, "on_each_pair's_order": {"agree": 0, "disagree": 1}, "mean_difference": 0.1, "mean_absolute_difference_as_percent_of_the_mean_size": 17.2, "mean_absolute_difference_in_changes_between_members_as_percent_of_their_mean_size": 366.7}, "RPBE against r²SCAN": {"on_each_member's_sign": {"agree": 2, "disagree": 0}, "on_each_pair's_order": {"agree": 0, "disagree": 1}, "mean_difference": -0.015, "mean_absolute_difference_as_percent_of_the_mean_size": 13.3, "mean_absolute_difference_in_changes_between_members_as_percent_of_their_mean_size": 283.3}}}]}